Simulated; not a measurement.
{"material": "P6/mmm SrAg₅(0001) on P-3m1 CaMg₂As₂(0001)", "family": "metals on semiconductors and insulators", "design": {"substrate": "CaMg2As2", "film": "SrAg5", "fit": 1}, "method": "One abrupt interface between two stoichiometric slabs in vacuum, at 0 K, with the film strained to the substrate. Indices are on the axes of each space group's standard setting. Each crystal was relaxed beforehand in r²SCAN+rVV10 in VASP. The learned potential PET-MAD ranked its faces and endings, and with D3 chose the arrangement, and but for magnetic metals and some other magnets set the film's thinning and inner displacements and each slab's far face, which DFT holds as they are. r²SCAN+rVV10 in our DFT code (PAW, 480 eV, dipole correction) relaxed up to 6 Å on each side of the interface, and the same atoms of each slab alone, for up to three pairs of endings. The values are those of the pair with the highest work of separation less the cost of its two cuts, which is the potential's less what the bare slabs gain in DFT. Band edges are those of the unstrained bulk crystals in HSE06, plus any spin–orbit shift from r²SCAN in VASP, lined up by the atoms' potentials in each slab's middle, and followed to the interface along any field there.", "check_against_measurements": {"summary": "The barriers were compared with published measurements on 249 pairs, whatever face was measured and with a pair's two barriers related by its measured gap, and were 0.45 eV off for electrons and 0.53 for holes (root mean square), with the largest misses on wide gaps. Their differences between two substrates under one metal beat predicting none, though for electrons only narrowly without the gaps of over 5 eV, but those between two metals on one substrate didn't: they were 0.44 eV off against 0.38, though 70% of those measured at 0.2 eV or more had the right sign. The works were compared with those of 62 pairs, mostly from liquid drops on ceramics or glass and then raised by 28% (the median by which the solid metals' calculated surface energies exceed their liquids' measured surface tensions), and were 0.76 J/m² too high on average, most of all on nitrides, SiC and diamond, and their differences were worse than predicting none (1.04 against 0.54 J/m²). The dipole is unchecked. Where two metals' barriers were calculated to differ by 0.65 eV or more, the measured difference was typically a third of that, so a ranking of metals is the calculation's, and may not hold in real contacts. The 25 electron barriers that were calculated at 0.6 eV or less, with 1.5 eV or more for holes, were 0.5 eV too low on average. About a fifth of the library was added after this comparison: most of its magnets, ordered alloys and semimetals, every crystal of over 24 atoms, and those with Pr, Nd or a noble gas. Eleven electron barriers with those metals, seven of them Cr's, were then 0.77 eV off, or 0.43 without Cr on BN, which was 2.2 eV too low. Three more were stopped unfinished.", "properties": {"electron barrier": {"bar": "missed, with an error in a change of substrate of 0.63 eV, against a bar of 0.40 and 1.31 for predicting no change", "least_change_taken_as_resolved": "0.65 eV"}, "hole barrier": {"bar": "missed, with an error in a change of substrate of 0.80 eV, against a bar of 0.40 and 1.71 for predicting no change", "least_change_taken_as_resolved": "0.8 eV"}}, "failed": {"a barrier's change between two metals on one substrate": "an error of 0.44 eV, against a bar of 0.40 and 0.38 for predicting no change", "work of separation": "an error in a change of 1.04 J/m², against a bar of 0.45 and 0.54 for predicting no change"}}, "known_limit": "Against measurements of liquid metals on crystals with a gap, this method's works of separation did worse than predicting no change. They are those of ideal, clean faces, and can be many times the measured ones, above all on diamond, SiC and nitrides.", "warnings": ["Nothing tests how far the two crystals would react in time, or whether this interface could be grown. Other faces, endings or oxygen contents can give very different values."], "substrate": {"formula": "CaMg2As2", "space_group": "P-3m1", "lattice_lengths_A": [4.335, 4.335, 7.099], "face": "(0001)", "cells_in_the_ending": 1, "outer_planes_before_relaxing": "Mg, As at 0.8 Å, Ca at 2.6 Å", "on_the_relaxed_bare_face": "each element's outermost atom lies at a depth of 0.0 Å for Mg, 0.6 Å for As and 2.5 Å for Ca", "hse06_gap_eV": 1.84, "r2scan_rvv10_gap_without_spin_orbit_coupling_eV": 1.64, "spin_orbit_coupling_included": true, "bare_ionisation_energy_eV": 3.96, "bare_electron_affinity_eV": 2.12}, "film": {"formula": "SrAg5", "space_group": "P6/mmm", "lattice_lengths_A": [5.697, 5.697, 4.548], "face": "(0001)", "cells_in_the_ending": 1, "outer_planes_before_relaxing": "Ag₃, SrAg₂ at 2.3 Å", "on_the_relaxed_bare_face": "each element's outermost atom lies at a depth of 0.0 Å for Ag and 2.1 Å for Sr", "note": "The lattice lengths are the unstrained crystal's, and the bare levels the strained film's.", "bare_work_function_eV": 4.16}, "fit": "4 cells of SrAg₅(0001) on 7 of CaMg₂As₂(0001), with [2-1-10] along [5-4-10], in 113.9 Å² and 177 atoms; the film is strained by +0.7% and +0.7% in the plane and −0.4% along its normal", "values": {"electron_barrier_eV": 1.04, "hole_barrier_eV": 0.81, "work_of_separation_J_per_m2": 1.07, "shortest_distance_across_A": 2.64, "interface_dipole_eV": 1.0}, "standard_errors": {}, "definitions": {"electron_barrier_eV": "The substrate's conduction edge less the Fermi level.", "hole_barrier_eV": "The Fermi level less the substrate's valence edge.", "work_of_separation_J_per_m2": "The energy to part the interface into two relaxed slabs, with the film still strained.", "shortest_distance_across_A": "The shortest distance between an atom of the substrate and one of the film.", "interface_dipole_eV": "How far joining raises the film's levels against the substrate's, from where a common vacuum level puts them."}, "search": ["the learned potential PET-MAD, with D3's dispersion, relaxed 32 placings of 2 pairs of endings, and has a work of separation of 1.17 J/m² for this one", "CaMg₂As₂ ends, before relaxing and in one cell of its face, in Mg, As at 0.8 Å, Ca at 2.6 Å", "SrAg₅ ends, before relaxing and in one cell of its face, in Ag₃, SrAg₂ at 2.3 Å"], "other_endings": ["in the same DFT with SrAg₅ ending in SrAg₂, Ag₃ at 2.3 Å, which ranks 0.09 J/m² behind: electron barrier 0.91 eV, hole barrier 0.94 eV, dipole +0.63 eV and work of separation 0.98 J/m², with a bare work function of 3.65 eV for SrAg₅ and Ag–Mg nearest across (its joined cell's furthest atom, of Sr, moved 0.50 Å)"], "bonding": "shortest distance across 2.64 Å (Ag–Mg, the film's atom first); contacts within 1.17 times their covalent radii and 0.7 Å of both atoms' shortest: Ag–Mg 17.6 per nm² at 2.64–3.35 Å, Ag–As 2.6 per nm² at 2.78–2.80 Å", "structure": {"cell_A": [[-2.168, 11.264, 0.0], [-8.671, -7.509, 0.0], [0.0, 0.0, 46.08]], "symbols": "Mg As Ca As Mg Mg As Ca As Mg Mg As Ca As Mg Mg As Ca As Mg Mg As Ca As Mg Mg As Ca As Mg Mg As Ca As Mg Mg As Ca As Mg Mg As Ca As Mg Mg As Ca As Mg Mg As Ca As Mg Mg As Ca As Mg Mg As Ca As Mg Mg As Ca As Mg Mg As Ca As Mg Mg As Ca As Mg Mg As Ca As Mg Mg As Ca As Mg Mg As Ca As Mg Mg As Ca As Mg Mg As Ca As Mg Sr Ag Ag Ag Ag Ag Sr Ag Ag Ag Ag Ag Sr Ag Ag Ag Ag Ag Sr Ag Ag Ag Ag Ag Sr Ag Ag Ag Ag Ag Sr Ag Ag Ag Ag Ag Sr Ag Ag Ag Ag Ag Sr Ag Ag Ag Ag Ag Sr Ag Ag Ag Ag Ag Sr Ag Ag Ag Ag Ag Sr Ag Ag Ag Ag Ag Sr Ag Ag Ag Ag Ag", "substrate_atoms": 105, "positions_from_the_learned_potential_A": [[-4.34, -2.5, 6.76], [-6.5, -1.25, 7.38], [-6.5, -3.75, 9.22], [-4.34, -2.5, 10.97], [-6.5, -1.25, 11.78], [-4.34, -2.5, 13.69], [-6.5, -1.25, 14.5], [-6.5, -3.75, 16.28], [-4.34, -2.5, 18.06], [-6.5, -1.25, 18.88], [-4.34, -2.5, 20.79], [-6.5, -1.24, 21.62], [-6.5, -3.74, 23.31], [-4.37, -2.49, 25.11], [-6.63, -1.41, 26.06], [-6.51, 1.26, 6.76], [-8.67, 2.51, 7.38], [-8.67, 0.0, 9.22], [-6.5, 1.25, 10.97], [-8.67, 2.5, 11.78], [-6.5, 1.25, 13.69], [-8.67, 2.5, 14.5], [-8.67, -0.0, 16.28], [-6.5, 1.25, 18.06], [-8.67, 2.5, 18.88], [-6.5, 1.25, 20.79], [-8.66, 2.5, 21.62], [-8.65, 0.02, 23.39], [-6.5, 1.24, 25.45], [-8.74, 2.67, 26.06], [-2.17, 1.26, 6.76], [-4.34, 2.51, 7.38], [-4.33, 0.0, 9.22], [-2.17, 1.25, 10.97], [-4.34, 2.5, 11.78], [-2.17, 1.25, 13.69], [-4.34, 2.5, 14.5], [-4.34, -0.0, 16.28], [-2.17, 1.25, 18.06], [-4.34, 2.5, 18.88], [-2.17, 1.25, 20.79], [-4.35, 2.49, 21.63], [-4.36, 0.0, 23.39], [-2.14, 1.2, 25.09], [-4.15, 2.47, 26.04], [-4.34, 5.01, 6.76], [-6.5, 6.26, 7.38], [-6.5, 3.76, 9.22], [-4.34, 5.01, 10.97], [-6.5, 6.26, 11.78], [-4.34, 5.01, 13.69], [-6.5, 6.26, 14.5], [-6.5, 3.75, 16.28], [-4.34, 5.01, 18.06], [-6.5, 6.26, 18.88], [-4.34, 5.01, 20.79], [-6.5, 6.25, 21.62], [-6.5, 3.73, 23.39], [-4.34, 4.96, 25.11], [-6.5, 6.28, 25.82], [-8.67, 5.01, 6.76], [-8.67, -5.0, 7.38], [-8.67, -7.5, 9.22], [-8.67, 5.01, 10.97], [-8.67, -5.01, 11.78], [-8.67, 5.01, 13.69], [-8.67, -5.01, 14.5], [0.0, 0.0, 16.28], [-8.67, 5.01, 18.06], [-8.67, -5.01, 18.88], [-8.67, 5.01, 20.79], [-8.67, -5.01, 21.6], [-10.82, 3.74, 23.31], [-8.66, 5.04, 25.08], [-8.67, -5.0, 25.65], [-8.67, -2.5, 6.76], [-2.17, 6.26, 7.38], [-2.16, 3.76, 9.22], [-8.67, -2.5, 10.97], [-2.17, 6.26, 11.78], [-8.67, -2.5, 13.69], [-2.17, 6.26, 14.5], [-2.17, 3.75, 16.28], [-8.67, -2.5, 18.06], [-2.17, 6.26, 18.88], [-8.67, -2.5, 20.79], [-2.17, 6.26, 21.61], [-2.19, 3.75, 23.31], [-8.72, -2.51, 25.07], [-2.19, 6.25, 25.82], [-2.17, 8.77, 6.76], [-2.17, -1.25, 7.38], [-4.33, 7.51, 9.22], [-2.17, 8.76, 10.97], [-2.17, -1.25, 11.78], [-2.17, 8.76, 13.69], [-2.17, -1.25, 14.5], [-4.34, 7.51, 16.28], [-2.17, 8.76, 18.06], [-2.17, -1.25, 18.88], [-2.17, 8.76, 20.79], [-2.17, -1.25, 21.62], [-4.34, 7.51, 23.32], [-2.13, 8.77, 25.1], [-2.15, -1.28, 25.83], [-3.24, 1.83, 39.08], [-2.16, 4.96, 39.32], [-8.66, -5.05, 39.31], [-3.79, 4.64, 37.02], [-1.62, 6.52, 37.02], [-1.08, 3.7, 37.02], [-3.24, 1.83, 34.75], [-2.16, 4.96, 34.75], [-8.66, -5.06, 34.75], [-3.78, 4.65, 32.53], [-1.63, 6.52, 32.39], [-1.07, 3.69, 32.46], [-3.17, 1.64, 30.29], [-2.32, 4.67, 30.19], [-8.64, -5.07, 30.08], [-3.81, 4.75, 27.79], [-1.63, 6.57, 28.38], [-0.91, 3.91, 27.84], [-4.33, 7.46, 39.08], [-1.08, -0.68, 39.32], [-9.75, 0.58, 39.31], [-2.7, -0.99, 37.02], [-0.54, 0.89, 37.02], [-2.16, 9.34, 37.02], [-4.33, 7.46, 34.75], [-1.08, -0.68, 34.75], [-9.75, 0.58, 34.75], [-2.7, -1.0, 32.39], [-0.52, 0.9, 32.47], [-2.17, 9.34, 32.53], [-4.32, 7.47, 30.3], [-2.9, 10.63, 30.17], [-9.66, 0.91, 30.23], [-2.73, -1.03, 28.4], [-0.82, 0.94, 27.8], [-2.22, 9.28, 27.78], [-7.58, -1.92, 39.08], [-6.5, 1.2, 39.32], [-4.33, -1.29, 39.31], [-8.12, 0.89, 37.02], [-5.96, 2.77, 37.02], [-5.41, -0.05, 37.02], [-7.58, -1.93, 34.75], [-6.5, 1.2, 34.75], [-4.33, -1.3, 34.75], [-8.12, 0.89, 32.52], [-5.96, 2.77, 32.52], [-5.41, -0.05, 32.53], [-7.77, -1.88, 30.28], [-6.49, 1.2, 30.25], [-4.66, -1.38, 30.23], [-8.08, 0.74, 27.95], [-6.13, 2.82, 27.94], [-5.28, 0.09, 27.95], [-8.66, 3.71, 39.08], [-5.42, -4.43, 39.32], [-5.41, 4.34, 39.31], [-7.04, -4.74, 37.02], [-4.87, -2.87, 37.02], [-6.5, 5.58, 37.02], [-8.66, 3.7, 34.75], [-5.41, -4.43, 34.75], [-5.41, 4.33, 34.75], [-7.05, -4.74, 32.46], [-4.86, -2.88, 32.53], [-6.48, 5.6, 32.39], [-8.51, 3.85, 30.28], [-5.6, -4.15, 30.18], [-5.17, 4.09, 30.22], [-6.94, -4.99, 27.8], [-4.8, -2.86, 27.79], [-6.44, 5.59, 28.38]], "relaxed_positions_A": [[-4.34, -2.5, 6.76], [-6.5, -1.25, 7.38], [-6.5, -3.75, 9.22], [-4.34, -2.5, 10.97], [-6.5, -1.25, 11.78], [-4.34, -2.5, 13.69], [-6.5, -1.25, 14.5], [-6.5, -3.75, 16.28], [-4.34, -2.5, 18.06], [-6.5, -1.25, 18.88], [-4.34, -2.5, 20.79], [-6.5, -1.24, 21.61], [-6.5, -3.74, 23.33], [-4.36, -2.49, 25.1], [-6.6, -1.37, 26.03], [-6.51, 1.26, 6.76], [-8.67, 2.51, 7.38], [-8.67, 0.0, 9.22], [-6.5, 1.25, 10.97], [-8.67, 2.5, 11.78], [-6.5, 1.25, 13.69], [-8.67, 2.5, 14.5], [-8.67, 0.0, 16.28], [-6.5, 1.25, 18.06], [-8.67, 2.5, 18.88], [-6.5, 1.25, 20.79], [-8.66, 2.5, 21.61], [-8.65, 0.01, 23.39], [-6.49, 1.24, 25.36], [-8.69, 2.64, 26.05], [-2.17, 1.26, 6.76], [-4.34, 2.51, 7.38], [-4.33, 0.0, 9.22], [-2.17, 1.25, 10.97], [-4.34, 2.5, 11.78], [-2.17, 1.25, 13.69], [-4.34, 2.5, 14.5], [-4.34, 0.0, 16.28], [-2.17, 1.25, 18.06], [-4.34, 2.5, 18.88], [-2.17, 1.25, 20.79], [-4.34, 2.5, 21.61], [-4.36, 0.0, 23.39], [-2.14, 1.21, 25.09], [-4.19, 2.45, 26.04], [-4.34, 5.01, 6.76], [-6.5, 6.26, 7.38], [-6.5, 3.76, 9.22], [-4.34, 5.01, 10.97], [-6.5, 6.26, 11.78], [-4.34, 5.01, 13.69], [-6.5, 6.26, 14.5], [-6.5, 3.75, 16.28], [-4.34, 5.01, 18.06], [-6.5, 6.26, 18.88], [-4.34, 5.01, 20.79], [-6.5, 6.25, 21.6], [-6.5, 3.72, 23.4], [-4.33, 4.96, 25.12], [-6.49, 6.28, 25.83], [-8.67, 5.01, 6.76], [-8.67, -5.0, 7.38], [-8.67, -7.5, 9.22], [-8.67, 5.01, 10.97], [-8.67, -5.01, 11.78], [-8.67, 5.01, 13.69], [-8.67, -5.01, 14.5], [0.0, 0.0, 16.28], [-8.67, 5.01, 18.06], [-8.67, -5.01, 18.88], [-8.67, 5.01, 20.79], [-8.67, -5.01, 21.59], [-10.82, 3.74, 23.33], [-8.66, 5.04, 25.11], [-8.67, -5.01, 25.7], [-8.67, -2.5, 6.76], [-2.17, 6.26, 7.38], [-2.16, 3.76, 9.22], [-8.67, -2.5, 10.97], [-2.17, 6.26, 11.78], [-8.67, -2.5, 13.69], [-2.17, 6.26, 14.5], [-2.17, 3.75, 16.28], [-8.67, -2.5, 18.06], [-2.17, 6.26, 18.88], [-8.67, -2.5, 20.79], [-2.16, 6.26, 21.6], [-2.18, 3.75, 23.33], [-8.71, -2.51, 25.09], [-2.2, 6.25, 25.82], [-2.17, 8.77, 6.76], [-2.17, -1.25, 7.38], [-4.33, 7.51, 9.22], [-2.17, 8.76, 10.97], [-2.17, -1.25, 11.78], [-2.17, 8.76, 13.69], [-2.17, -1.25, 14.5], [-4.34, 7.51, 16.28], [-2.17, 8.76, 18.06], [-2.17, -1.25, 18.88], [-2.17, 8.76, 20.79], [-2.17, -1.25, 21.6], [-4.33, 7.51, 23.33], [-2.13, 8.78, 25.11], [-2.15, -1.28, 25.82], [-3.25, 1.84, 39.14], [-2.17, 4.97, 39.38], [-8.67, -5.03, 39.38], [-3.79, 4.66, 37.09], [-1.62, 6.53, 37.09], [-1.08, 3.72, 37.09], [-3.25, 1.84, 34.81], [-2.16, 4.97, 34.81], [-8.66, -5.04, 34.81], [-3.79, 4.66, 32.6], [-1.62, 6.53, 32.48], [-1.07, 3.7, 32.51], [-3.17, 1.7, 30.23], [-2.31, 4.77, 30.27], [-8.66, -5.08, 30.16], [-3.82, 4.71, 27.85], [-1.64, 6.57, 28.38], [-0.96, 3.88, 27.92], [-4.33, 7.48, 39.14], [-1.08, -0.66, 39.38], [-9.75, 0.6, 39.38], [-2.7, -0.97, 37.09], [-0.54, 0.9, 37.09], [-2.16, 9.35, 37.09], [-4.33, 7.47, 34.81], [-1.08, -0.66, 34.81], [-9.75, 0.59, 34.81], [-2.7, -0.98, 32.45], [-0.53, 0.91, 32.52], [-2.17, 9.36, 32.6], [-4.34, 7.47, 30.31], [-2.97, 10.62, 30.25], [-9.73, 0.83, 30.32], [-2.73, -1.02, 28.39], [-0.75, 0.91, 27.87], [-2.21, 9.28, 27.84], [-7.58, -1.91, 39.14], [-6.5, 1.21, 39.38], [-4.33, -1.28, 39.38], [-8.12, 0.9, 37.09], [-5.96, 2.78, 37.09], [-5.42, -0.04, 37.09], [-7.58, -1.91, 34.81], [-6.5, 1.22, 34.81], [-4.33, -1.29, 34.81], [-8.12, 0.9, 32.57], [-5.95, 2.77, 32.59], [-5.42, -0.04, 32.58], [-7.74, -1.9, 30.24], [-6.47, 1.24, 30.33], [-4.59, -1.39, 30.31], [-8.1, 0.82, 28.07], [-6.08, 2.8, 28.03], [-5.35, 0.05, 28.05], [-8.66, 3.72, 39.14], [-5.42, -4.42, 39.38], [-5.41, 4.35, 39.38], [-7.04, -4.73, 37.09], [-4.88, -2.85, 37.09], [-6.5, 5.59, 37.09], [-8.66, 3.72, 34.81], [-5.41, -4.42, 34.81], [-5.41, 4.34, 34.81], [-7.05, -4.73, 32.51], [-4.88, -2.86, 32.6], [-6.5, 5.6, 32.46], [-8.56, 3.83, 30.25], [-5.53, -4.18, 30.25], [-5.22, 4.14, 30.3], [-6.94, -4.94, 27.88], [-4.82, -2.85, 27.84], [-6.44, 5.59, 28.38]], "largest_force_eV_per_A": 0.024}, "run_times": ["structure search with the learned potential PET-MAD and D3 (177 atoms): 256 s on 16 vCPUs (AMD EPYC).", "r²SCAN+rVV10 potentials and edges of a bulk crystal in our DFT code (5 atoms): 8 s on 16 vCPUs (AMD EPYC).", "HSE06 band edges of a bulk crystal in our DFT code (5 atoms): 8 s on 16 vCPUs (AMD EPYC).", "r²SCAN+rVV10 relaxation of a slab in our DFT code, 5 runs (72 to 177 atoms): 45 to 1,220 s each on 16 vCPUs (AMD EPYC, Intel Xeon).", "r²SCAN+rVV10 single point of a slab in our DFT code, 2 runs (177 atoms): 401 to 509 s each on 60 vCPUs (AMD EPYC).", "r²SCAN+rVV10 single point of a slab in our DFT code, 3 runs (72 to 105 atoms): 134 to 230 s each on 16 vCPUs (Intel Xeon)."]}